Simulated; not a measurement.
{"property": "how strain changes a point defect's energies", "host": "zinc-blende GaAs", "formula": "GaAs", "defect": "Cu on a site of Ga paired with Si on a site of Ga", "symbol": "Cu_Ga–Si_Ga", "method": "Plane-wave PAW DFT, in a supercell of 256 sites with one k-point away from Γ, Gaussian smearing of 0.01 eV and no symmetry, at 0 K and without vibrations, dispersion or spin–orbit coupling. Each charge starts from its own lowest site, structure and spin, which a search of many sites, rebonded shapes and random moves had found in r²SCAN and HSE06, without strain and with an older build. HSE06 relaxed the atoms to 0.005 eV/Å without strain, and to 0.01 at each strain of the series. DD-r²SCAN and r²SCAN each moved the atoms again, without strain. Each method has its own lattice and elastic constants, and its cutoff's middle is 390 eV in HSE06, 450 eV in DD-r²SCAN and 450 eV in r²SCAN. DD-r²SCAN is a dielectric-dependent global hybrid on r²SCAN, whose 8.6% of exact exchange is the inverse of r²SCAN's optical permittivity. G₀W₀ gives only the slope of the host's gap, on r²SCAN's orbitals and lattice and among 6×6×6 k-points, and warned that its gap or screening isn't converged. Each relaxed cell was searched for lower electronic states, with an open shell's net spin held. A strained one starts from the unstrained structure and magnetic order, so another form may come lower under strain. Dipoles come from the stress less the perfect supercell's, averaged over the defect's own symmetry. Charged formation energies have Kumagai and Oba's correction, with r²SCAN's static permittivity and its slope in the strain. Their dipoles take the band edge's own slope, in place of the program's estimated offset.", "known_error": "Against measurements, and as a share of their mean size, HSE06 missed the volumes of 12 dopants in Si, Ge, GaAs and diamond by 20% on average, the pressure shifts of 16 levels in Si, Ge, GaAs and InP by 19%, and the traceless dipoles of 6 defects in Si and diamond by 26%, with every clear sign right. Most of those levels' shifts are largely the band's own. No other host was checked, and so no oxide or nitride.", "definitions": "Strain and stress are positive in tension. The conventional cell's a lies along x and its b in the plane of x and y, and tensors are listed as xx, yy, zz, yz, xz and xy. The elastic dipole is minus the formation energy's slope in the strain, with the atoms' chemical potentials fixed. The relaxation volume is that energy's slope in the pressure, where 1 Å³ is 6.24 meV/GPa. It's the crystal's change of volume at a fixed number of sites. An atom's listed neighbours are only its nearest, and may leave out bonds that are over about a tenth longer. A charged defect's values depend on where its electrons go, and have the Fermi level tied to the valence band's top unless they name the conduction band. Where a strain splits either edge, dipoles and slopes take its mean, while the series takes the highest valence state and the lowest conduction one. Under biaxial strain the crystal is a film on the named plane with a free face, and under uniaxial stress a bar along the named direction with free sides, both by linear elasticity. Slopes are for the printed orientation under each equivalent plane or direction. The series takes at each sign the one that lowers the energy most, as if the defect could turn. Each charge is oriented and turned by itself, so the difference of two charges' printed slopes needn't be a level's.", "notes": [], "host_crystal": {"space_group": "F-43m", "a_b_c_Å": {"HSE06": [5.684, 5.684, 5.684], "DD-r²SCAN": [5.658, 5.658, 5.658], "r²SCAN": [5.668, 5.668, 5.668]}, "volume_per_atom_Å3": {"HSE06": 22.95, "DD-r²SCAN": 22.64, "r²SCAN": 22.76}, "bulk_modulus_GPa": {"HSE06": 72, "DD-r²SCAN": 75, "r²SCAN": 72}, "elastic_constants_in_HSE06_GPa": {"C11": 117, "C12": 50, "C44": 60}, "band_gap_eV": {"HSE06": 1.28, "DD-r²SCAN": 1.4, "r²SCAN": 0.96}, "gap_under_pressure_meV_per_GPa": {"HSE06": 117.0, "DD-r²SCAN": 113.9, "r²SCAN": 110.7, "G₀W₀": 123.9}, "dipole_to_add_per_unit_charge_for_the_conduction_band_in_HSE06_eV": [8.4, 8.4, 8.4, 0.0, 0.0, 0.0]}, "states": [{"charge": 0, "net_spin_μB": 1, "structure_in_HSE06": {"point_group_within_0.04_Å": "m", "in_words": "One Cu has 4 As at 2.38 to 2.40 Å, and lies on a site of Ga, which in the perfect crystal has 4 neighbours at a mean 2.46 Å. One Si has 4 As at 2.37 to 2.41 Å, and lies on a site of Ga, which in the perfect crystal has 4 neighbours at a mean 2.46 Å. The largest moments, in μB, are 0.22 on Cu, 0.16 on As and 0.15 on As.", "nearest_atoms_Å": ["Cu -1.41 -1.41 0.01", "Si 1.41 1.41 -0.01", "As 0.01 0.01 -1.31", "As -2.79 -2.80 -1.35", "As -2.78 -0.09 1.46", "As 2.81 2.81 -1.35", "As -0.09 -2.79 1.46", "As 2.78 0.04 1.41", "As 0.04 2.78 1.41"]}, "Bader_charges_and_volumes_in_HSE06": "Cu +0.24 e and 16.0 Å³; Si +1.20 e and 14.6 Å³; the perfect host's As -0.82 e and 29.4 Å³; the perfect host's Ga +0.82 e and 16.5 Å³", "elastic_dipole_eV": {"HSE06": [-4.6, -4.6, -2.3, 0.0, 0.0, 3.3], "DD-r²SCAN": [-4.7, -4.7, -2.4, 0.0, 0.0, 3.3], "r²SCAN": [-4.6, -4.6, -2.5, 0.0, 0.0, 3.2]}, "relaxation_volume_Å3": {"HSE06": -8.6, "DD-r²SCAN": -8.4, "r²SCAN": -8.7}, "slopes_of_the_formation_energy": {"meV_per_%_of_biaxial_strain": {"(0 0 1)": {"HSE06": 72, "DD-r²SCAN": 72, "r²SCAN": 71}, "(0 1 0), (1 0 0)": {"HSE06": 30, "DD-r²SCAN": 31, "r²SCAN": 32}}, "meV_per_%_of_strain_under_uniaxial_stress": {"[1 1 0]": {"HSE06": 1, "DD-r²SCAN": 2, "r²SCAN": 2}, "[1 -1 0]": {"HSE06": 70, "DD-r²SCAN": 69, "r²SCAN": 67}, "[1 0 -1], [0 1 1], [0 1 -1], [1 0 1]": {"HSE06": 15, "DD-r²SCAN": 15, "r²SCAN": 16}}}}, {"charge": -1, "net_spin_μB": 0, "structure_in_HSE06": {"point_group_within_0.04_Å": "m", "in_words": "One Cu has 4 As at 2.37 to 2.39 Å, and lies on a site of Ga, which in the perfect crystal has 4 neighbours at a mean 2.46 Å. One Si has 4 As at 2.36 to 2.41 Å, and lies on a site of Ga, which in the perfect crystal has 4 neighbours at a mean 2.46 Å.", "nearest_atoms_Å": ["Cu -1.40 -1.40 0.03", "Si 1.40 1.40 -0.03", "As 0.00 0.00 -1.31", "As -0.06 -2.81 1.39", "As -2.81 -0.06 1.39", "As -2.78 -2.78 -1.35", "As 2.81 2.81 -1.36", "As 2.77 0.03 1.40", "As 0.03 2.77 1.40"]}, "Bader_charges_and_volumes_in_HSE06": "Cu +0.18 e and 16.0 Å³; Si +1.18 e and 14.7 Å³", "elastic_dipole_eV": {"HSE06": [-3.7, -3.7, -4.0, 0.0, 0.0, 0.0], "DD-r²SCAN": [-3.8, -3.8, -4.1, 0.0, 0.0, 0.0], "r²SCAN": [-3.8, -3.8, -4.1, 0.0, 0.0, 0.0]}, "relaxation_volume_Å3": {"HSE06": -8.5, "DD-r²SCAN": -8.3, "r²SCAN": -8.7}, "relaxation_volume_with_the_Fermi_level_at_the_conduction_band_Å3": {"HSE06": -27.2, "DD-r²SCAN": -26.6, "r²SCAN": -26.4}, "slopes_of_the_formation_energy": {"meV_per_%_of_biaxial_strain": {"(0 0 1)": {"HSE06": 40, "DD-r²SCAN": 41, "r²SCAN": 42}, "(0 1 0), (1 0 0)": {"HSE06": 46, "DD-r²SCAN": 46, "r²SCAN": 46}}, "meV_per_%_of_strain_under_uniaxial_stress": {"[1 1 0], [1 -1 0]": {"HSE06": 20, "DD-r²SCAN": 20, "r²SCAN": 21}, "[1 0 -1], [0 1 1], [0 1 -1], [1 0 1]": {"HSE06": 22, "DD-r²SCAN": 23, "r²SCAN": 23}}}}], "levels": [{"transition": "(0/-1)", "above_the_valence_band_eV": {"HSE06": 0.28, "DD-r²SCAN": 0.34, "r²SCAN": 0.21}, "growth_of_its_distance_from_the_valence_band_meV_per_GPa": {"HSE06": 0, "DD-r²SCAN": 0, "r²SCAN": 0}, "growth_of_its_distance_from_the_conduction_band_meV_per_GPa": {"HSE06": 117, "DD-r²SCAN": 114, "r²SCAN": 111}}], "agreement_of_the_methods": "Each of the defect's volumes and slopes has 3 methods. Of the 12 that aren't close to zero, they agree on every sign, and their range is a median 4% of the largest size.", "series_in_HSE06": {"hydrostatic_pressure": {"volume_change_%": [-1.5, 0.0, 1.5], "pressure_GPa": [1.12, 0.0, -1.04], "band_gap_eV": [1.413, 1.285, 1.158], "charge_0": {"change_in_formation_energy_meV": [-60, 0, 56], "mean_distance_from_Cu_to_its_4_nearest_As_Å": [2.379, 2.393, 2.407], "mean_distance_from_Si_to_its_4_nearest_As_Å": [2.383, 2.394, 2.405]}, "charge_-1": {"change_in_formation_energy_meV": [-59, 0, 54], "mean_distance_from_Cu_to_its_4_nearest_As_Å": [2.365, 2.378, 2.392], "mean_distance_from_Si_to_its_4_nearest_As_Å": [2.384, 2.395, 2.406]}, "(0/-1)_above_the_valence_band_eV": [0.281, 0.28, 0.278]}, "biaxial_strain_on_(0 0 1)_unless_another_is_named": {"strain_%": [-2.0, -1.0, 0.0, 1.0, 2.0], "stress_GPa": [-2.67, -1.29, 0.0, 1.2, 2.32], "volume_change_per_unit_strain": 1.15, "band_gap_eV": [1.392, 1.342, 1.285, 1.114, 0.947], "rise_of_the_valence_top_beyond_its_mean_slope_meV": [82, 39, 0, 72, 141], "what_spin–orbit_coupling_would_add_to_that_rise_meV": [1, 1, 0, -29, -48], "charge_0": {"plane": ["(0 0 1)", "(0 0 1)", null, "(0 1 0)", "(0 1 0)"], "change_in_formation_energy_meV": [-164, -77, 0, 15, 15], "mean_distance_from_Cu_to_its_4_nearest_As_Å": [2.37, 2.382, 2.393, 2.404, 2.414], "mean_distance_from_Si_to_its_4_nearest_As_Å": [2.378, 2.386, 2.394, 2.403, 2.413]}, "charge_-1": {"plane": ["(0 1 0)", "(0 1 0)", null, "(0 0 1)", "(0 0 1)"], "change_in_formation_energy_meV": [-184, -87, 0, -34, -70], "mean_distance_from_Cu_to_its_4_nearest_As_Å": [2.359, 2.368, 2.378, 2.39, 2.402], "mean_distance_from_Si_to_its_4_nearest_As_Å": [2.378, 2.386, 2.395, 2.403, 2.411]}, "(0/-1)_above_the_valence_band_eV": [0.259, 0.27, 0.28, 0.23, 0.195]}, "uniaxial_stress_along_[1 1 0]_unless_another_is_named": {"strain_%": [-1.0, 0.0, 1.0], "stress_GPa": [-1.25, 0.0, 1.19], "volume_change_per_unit_strain": 0.56, "band_gap_eV": [1.27, 1.285, 1.2], "rise_of_the_valence_top_beyond_its_mean_slope_meV": [59, 0, 34], "what_spin–orbit_coupling_would_add_to_that_rise_meV": [-24, 0, -7], "charge_0": {"direction": ["[1 -1 0]", null, "[1 1 0]"], "change_in_formation_energy_meV": [-73, 0, 1], "mean_distance_from_Cu_to_its_4_nearest_As_Å": [2.388, 2.393, 2.399], "mean_distance_from_Si_to_its_4_nearest_As_Å": [2.39, 2.394, 2.397]}, "charge_-1": {"direction": ["[1 0 -1]", null, "[1 1 0]"], "change_in_formation_energy_meV": [-83, 0, -16], "mean_distance_from_Cu_to_its_4_nearest_As_Å": [2.373, 2.378, 2.384], "mean_distance_from_Si_to_its_4_nearest_As_Å": [2.391, 2.395, 2.399]}, "(0/-1)_above_the_valence_band_eV": [0.27, 0.28, 0.263]}}, "run_times": ["HSE06 relaxation and search for lower states of the perfect supercell, in the DFT code (256 atoms): 90 s on one H200.", "HSE06 relaxation and search for lower states, in the DFT code, 2 runs (256 atoms): 114 to 269 s each on one H100.", "HSE06 relaxations and searches for lower states under strain of the perfect supercell, in the DFT code, 6 runs (256 atoms): 169 to 315 s each on one H200.", "HSE06 relaxations and searches for lower states under strain, in the DFT code, 2 runs (256 atoms): 778 to 960 s each on one H100.", "DD-r²SCAN relaxation and search for lower states of the perfect supercell, in the DFT code (256 atoms): 122 s on one H200.", "DD-r²SCAN relaxation and search for lower states, in the DFT code, 2 runs (256 atoms): 138 to 198 s each on one H100.", "r²SCAN relaxation and search for lower states of the perfect supercell, in the DFT code (256 atoms): 281 s on 32 vCPUs (AMD EPYC).", "r²SCAN relaxation and search for lower states, in the DFT code, 2 runs (256 atoms): 760 to 998 s each on 32 vCPUs (AMD EPYC 9755)."]}